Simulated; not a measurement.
{"formula": "ScNb4Mn5", "space_group": "P4/mmm", "property": "orbital make-up of the electronic states", "method": {"name": "r²SCAN, with Löwdin's projections of the states", "program": "our DFT code", "known_error": "In our tests on 61 crystals, our DFT code and VASP agreed within 0.05 eV on a centre and 1 point on a share nine times in ten, but another choice of orbitals often changes a share by 10 to 60% of itself, and typically moves a centre by 0.1 eV, or by 0.3 for an early metal's d and 0.7 for a metal's p."}, "notes": ["Our DFT code projects the states on free atoms' orbitals, made orthogonal by Löwdin's method, and our own script averages over energy, so counts and shares are approximate.", "A shell's centre is the mean energy of the middle 80% of its filled states, over all its element's atoms, and its marks are the means around their 10% and 90% points. Its count includes its share of the bonds, so a formally empty shell has one too.", "Energies are from the Fermi level, and states are counted down to −12 eV, or −17 for Sc 3d and Nb 4d. A shell may have gaps between its marks, so its centre is a mean and needn't be a level. Weight in a distant band can pull a mark far out, and the centre too.", "Densities of states are of both spins, and are converged to about 5%, except beside narrow peaks and in dips. Those at the Fermi level are averaged over about 0.1 eV, so beside a steep edge they take in its tail.", "The rest of the states lies in shells that aren't named, such as most elements' outer s, or in no orbital, as between the atoms. Most metals' empty p shells aren't projected on, so their neighbours' counts and shares take in part of that weight.", "The d shell of Sc is wide enough to take in part of the neighbours' states, so its weight in the filled states and at the Fermi level can be too high.", "The remaining notes are on the crystal's structure and ground state.", "r²SCAN can give a metal moments that are too large, or that the real one lacks, and can choose the wrong order.", "r²SCAN's large moments on Mn made several metals' volumes over 5% too large in our tests."], "structure": {"cell": {"a": 3.065, "c": 16.449}, "sites": [["Sc", "1a", 0, 0, 0], ["Nb", "2g", 0, 0, 0.2227], ["Nb", "2g", 0, 0, 0.4078], ["Mn", "1d", 0.5, 0.5, 0.5], ["Mn", "2h", 0.5, 0.5, 0.1218], ["Mn", "2h", 0.5, 0.5, 0.3141]], "relaxed_in": "r²SCAN", "starting_structure": "a guess, made by putting other elements into a known structure and scaling its cell"}, "values": {"filled_shells": {"Sc 3d": {"electrons_per_atom": 2.0, "centre_eV": -1.32, "lower_mark_eV": -3.4, "upper_mark_eV": -0.2}, "Nb 4d": {"electrons_per_atom": 4.3, "centre_eV": -2.73, "lower_mark_eV": -4.3, "upper_mark_eV": -1.0}, "Mn 3d": {"electrons_per_atom": 5.8, "centre_eV": -2.26, "lower_mark_eV": -3.8, "upper_mark_eV": -0.9}}, "states_at_the_fermi_level_per_eV_per_atom": 0.66, "mean_states_per_eV_per_atom_in_ranges_from_the_fermi_level": {"−1.5 to 0 eV": 0.95, "−0.3 to 0 eV": 0.54, "0 to 0.3 eV": 0.64, "0 to 1.5 eV": 1.26}, "shares_at_the_fermi_level_percent": {"Mn 3d": 39, "Nb 4d": 27, "Sc 3d": 18, "the rest": 15}, "states_at_the_fermi_level_per_eV_per_atom_of_its_element": {"Sc 3d": 1.19, "Nb 4d": 0.45, "Mn 3d": 0.52}}, "ground_state": {"method": "r²SCAN", "program": "our DFT code", "energy_above_hull_meV_per_atom": 104, "magnetic_order": "ferromagnetic"}, "notes_on_the_results": {"notes": ["Within 1.5 eV of the Fermi level the density of states, per eV and atom and averaged over about 0.1 eV, is highest (2.11) at +1.00 eV. Within 1.5 eV of the Fermi level it is lowest (0.48) at −0.20 eV."]}, "run_times": {"this_property": ["Our DFT code, r²SCAN single point with density of states (10 atoms, 432 k-points, 1,764-point k-mesh for the density of states, spin-polarised): 42 s on 16 vCPUs (AMD EPYC)."]}}